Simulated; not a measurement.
{"series": "Adsorption of compounds of Al on β-Si₃N₄(0001) with 6.0 Cl and 6.0 NH per nm²", "what_changes": "the ligands", "about": "These values are gathered from the members' own records, and the series may have further members that aren't given here. A pair of members is compared in the methods that have both. The methods disagree on it if two put it in opposite orders, each by more than any stated margin, and it's otherwise too close to tell if one is within that margin. Signs are counted likewise. A percentage is null where the mean size is within the margin. Agreement between methods doesn't show that they're right.", "quantities": [{"quantity": "adsorption energy, in eV", "methods_and_checks": ["Plane-wave PAW DFT, with one adsorbate in a periodic slab's cell. A learned potential proposed the poses, r²SCAN+rVV10 relaxed the best, and the other functionals took its lowest structure, which they relaxed again on metals and left as it was elsewhere, so another form may be lower in them. Each value is for the lowest structure found in which the adsorbate stays whole, counted from the clean slab and the free adsorbate, and is negative for binding. A member that reacted in every start, or in effect in its lowest structure, is missing. Reactions weren't searched for and no barrier was calculated, so a member with no remark on a lower product may be only metastable too. Members can also differ in their cell, as each one's coverage shows, and unlike surfaces in their slab's thickness and in how fully they're ended."], "members": [{"member": "AlCl3", "note": "0.7 per nm²; Al bonded to the surface's Cl at 2.54 Å; counted from the monomer, though its vapour can be largely dimers; its class is unchecked against measurements", "r²SCAN+rVV10": -0.49, "rev-vdW-DF2": -0.42, "RPBE-D3": -0.38, "HSE06-D3": -0.61, "ωB97M-V": -0.52}, {"member": "AlMe2Cl", "note": "0.7 per nm²; Al partly bonded to the surface's Cl at 2.85 Å; counted from the monomer, though its vapour can be largely dimers; the search also met a lower product of a reaction, at -1.16 eV in r²SCAN+rVV10; its class is unchecked against measurements", "r²SCAN+rVV10": -0.43, "rev-vdW-DF2": -0.38, "RPBE-D3": -0.36, "HSE06-D3": -0.51, "ωB97M-V": -0.47}, {"member": "AlMe3", "note": "0.7 per nm²; Al partly bonded to the surface's Cl at 2.89 Å; counted from the monomer, though its vapour can be largely dimers; the search also met a lower product of a reaction, at -1.29 eV in r²SCAN+rVV10; its class is unchecked against measurements", "r²SCAN+rVV10": -0.38, "rev-vdW-DF2": -0.35, "RPBE-D3": -0.34, "HSE06-D3": -0.46, "ωB97M-V": -0.42}], "agreement": {"margin": 0.05, "all methods": {"on_each_member's_sign": {"agree": 3, "disagree": 0}, "on_each_pair's_order": {"agree": 0, "disagree": 0, "too_close_to_tell": 3}}, "rev-vdW-DF2 against r²SCAN+rVV10": {"on_each_member's_sign": {"agree": 3, "disagree": 0}, "on_each_pair's_order": {"agree": 1, "disagree": 0, "too_close_to_tell": 2}, "mean_difference": 0.05, "mean_absolute_difference_as_percent_of_the_mean_size": 11.5, "mean_absolute_difference_in_changes_between_members_as_percent_of_their_mean_size": 36.4}, "RPBE-D3 against r²SCAN+rVV10": {"on_each_member's_sign": {"agree": 3, "disagree": 0}, "on_each_pair's_order": {"agree": 0, "disagree": 0, "too_close_to_tell": 3}, "mean_difference": 0.0733, "mean_absolute_difference_as_percent_of_the_mean_size": 16.9, "mean_absolute_difference_in_changes_between_members_as_percent_of_their_mean_size": 63.6}, "HSE06-D3 against r²SCAN+rVV10": {"on_each_member's_sign": {"agree": 3, "disagree": 0}, "on_each_pair's_order": {"agree": 2, "disagree": 0, "too_close_to_tell": 1}, "mean_difference": -0.0933, "mean_absolute_difference_as_percent_of_the_mean_size": 21.5, "mean_absolute_difference_in_changes_between_members_as_percent_of_their_mean_size": 36.4}, "ωB97M-V against r²SCAN+rVV10": {"on_each_member's_sign": {"agree": 3, "disagree": 0}, "on_each_pair's_order": {"agree": 1, "disagree": 0, "too_close_to_tell": 2}, "mean_difference": -0.0367, "mean_absolute_difference_as_percent_of_the_mean_size": 8.5, "mean_absolute_difference_in_changes_between_members_as_percent_of_their_mean_size": 9.1}}}]}